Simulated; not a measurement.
{"formula": "Y3Pd13B2", "space_group": "P6/mmm", "property": "Bader charges", "method": {"name": "r²SCAN, with Bader's analysis of the density", "program": "our DFT code", "known_error": "In our tests on over 100 crystals, our DFT code's and VASP's mean charges of an element differed by 0.01 e in the median, and by about 0.3 e at most, in perchlorates, where our DFT code's match a calculation with all the electrons."}, "notes": ["Sites are numbered by element in the order of the structure's list, and are given only where an element's atoms differ by 0.05 e or more.", "A Bader charge is not an oxidation state: in a salt it's usually smaller, and in an alloy it also counts how the atoms share the space.", "Our own script averages the atoms' charges, and gives any maximum of the density on a bond between two like atoms of a non-metal or metalloid to those atoms.", "Electrons between the atoms, as in an electride, count as an atom's unless the density has a maximum there."], "values": {"mean_charges_e": {"Y": 1.87, "Pd": -0.45, "B": 0.14}, "charges_of_unlike_sites_e": {"Pd1": -0.42, "Pd2": -0.5, "Pd3": -0.44}, "mean_basin_volumes_Å3": {"Y": 15.7, "Pd": 18.2, "B": 7.0}}, "structure": {"cell": {"a": 5.335, "c": 12.074}, "sites": [["Y", "1a", 0, 0, 0], ["Y", "2e", 0, 0, 0.3342], ["Pd", "3g", 0.5, 0, 0.5], ["Pd", "4h", "1/3", "2/3", 0.3144], ["Pd", "6i", 0.5, 0, 0.1239], ["B", "2c", "1/3", "2/3", 0]], "relaxed_in": "r²SCAN", "starting_structure": "a guess, made by putting other elements into a known structure and scaling its cell"}, "ground_state": {"method": "r²SCAN", "program": "our DFT code", "energy_above_hull_meV_per_atom": 84, "magnetic_order": "none"}, "run_times": {"this_property": ["Our DFT code, r²SCAN single point with Bader charges (18 atoms, 324 k-points): 1.7 min on 4 vCPUs (Intel Xeon)."]}}